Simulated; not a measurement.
{"formula": "TiP2S8", "space_group": "P-4n2", "property": "band gap", "method": {"name": "HSE06, without phonons or spin–orbit coupling, but for the values that name the coupling", "program": "dft", "known_error": "In our tests on 150 semiconductors to which it gave 1 to 4 eV, HSE06 missed the measured gap by 0.3 eV on average, and was up to about 1 eV too narrow in ionic ones."}, "values": {"band_gap_eV": 2.0, "gap_type": "direct", "valence_top_at": "Γ", "conduction_bottom_at": "Γ", "least_direct_gap_eV": 2.0, "band_gap_with_spin_orbit_eV": 2.0}, "structure": {"cell": {"a": 12.166, "c": 7.138}, "sites": [["Ti", "4f", 0.0921, 0.4079, 0.25], ["P", "8i", 0.0735, 0.1726, 0.0767], ["S", "8i", 0.0089, 0.7779, 0.3008], ["S", "8i", 0.0217, 0.8548, 0.834], ["S", "8i", 0.0578, 0.5599, 0.4803], ["S", "8i", 0.1835, 0.2861, 0.003]], "relaxed_in": "r²SCAN+rVV10", "starting_structure": "a guess, made by putting other elements into another crystal's structure, and relaxing or resizing it with learned potentials"}, "ground_state": {"method": "r²SCAN+rVV10", "program": "dft", "energy_above_hull_meV_per_atom": 0, "band_gap_eV": 1.16, "magnetic_order": "none"}, "notes_on_the_results": {"notes": ["Spin–orbit coupling doesn't change the gap in r²SCAN on this structure, and so is taken not to change HSE06's."]}, "run_times": {"this_property": ["HSE06 single point with band energies (44 atoms, 4 k-points, bands at 4 k-points): 43 s on 32 vCPUs (AMD EPYC).", "r²SCAN single point (44 atoms, 8 k-points): 27 s on 4 vCPUs (AMD EPYC).", "r²SCAN single point (44 atoms, 54 k-points): 17 s on 16 vCPUs (AMD EPYC).", "r²SCAN single point with band energies, 2 runs (44 atoms, 8 k-points): 10 s (bands at 3 k-points) and 28 s (bands at 30 k-points) on 16 vCPUs (AMD EPYC).", "r²SCAN+SOC single point with band energies (44 atoms, 8 k-points, with a search for the band edges over many further k-points): 4.6 min on 16 vCPUs (AMD EPYC).", "Together these used 1.9 vCPU-hours.", "Of these, the runs added for a study of the band edges with spin–orbit coupling (methods run: r²SCAN, r²SCAN+SOC) used 91 vCPU-minutes.", "A calculation may also rest on runs that weren't added for it."]}}